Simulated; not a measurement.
{"formula": "CaZr4S8", "space_group": "R-3m", "property": "Bader charges", "method": {"name": "r²SCAN, with Bader's analysis of the density", "program": "our DFT code", "known_error": "In our tests on over 100 crystals, our DFT code's and VASP's mean charges of an element differed by 0.01 e in the median, and by about 0.3 e at most, in perchlorates, where our DFT code's match a calculation with all the electrons."}, "notes": ["Sites are numbered by element in the order of the structure's list, and are given only where an element's atoms differ by 0.05 e or more.", "A Bader charge is not an oxidation state: in a salt it's usually smaller, and in an alloy it also counts how the atoms share the space.", "Our own script averages the atoms' charges, and gives any maximum of the density on a bond between two like atoms of a non-metal or metalloid to those atoms.", "Electrons between the atoms, as in an electride, count as an atom's unless the density has a maximum there."], "structure": {"cell": {"a": 7.305, "c": 19.978}, "sites": [["Ca", "3a", 0, 0, 0], ["Zr", "3b", 0, 0, 0.5], ["Zr", "9d", 0.5, 0, 0.5], ["S", "6c", 0, 0, 0.2399], ["S", "18h", 0.1655, 0.8345, 0.5757]], "relaxed_in": "r²SCAN", "starting_structure": "a guess, made by putting other elements into another crystal's structure, and relaxing or resizing it with learned potentials"}, "values": {"mean_charges_e": {"Ca": 1.53, "Zr": 2.08, "S": -1.23}, "charges_of_unlike_sites_e": {"S1": -1.15, "S2": -1.26}, "mean_basin_volumes_Å3": {"Ca": 13.5, "Zr": 12.7, "S": 30.1}}, "ground_state": {"method": "r²SCAN", "program": "our DFT code", "energy_above_hull_meV_per_atom": 0, "magnetic_order": "none"}, "run_times": {"this_property": ["Our DFT code, r²SCAN single point with Bader charges (13 atoms, 7×7×7 k-mesh): 25 s on 4 vCPUs (AMD EPYC)."]}}